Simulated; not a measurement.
{"material": "P-31m Ta₂N(10-10) on Pnma GdScO₃(110)", "family": "metals on semiconductors and insulators", "design": {"substrate": "GdScO3", "film": "Ta2N", "fit": 1}, "method": "One abrupt interface between two stoichiometric slabs in vacuum, at 0 K, with the film strained to the substrate. Indices are on the axes of each space group's standard setting. Each crystal was relaxed beforehand in r²SCAN+rVV10 in VASP. The learned potential PET-MAD ranked its faces and endings, and with D3 chose the arrangement, and but for magnetic metals and some other magnets set the film's thinning and inner displacements and each slab's far face, which DFT holds as they are. r²SCAN+rVV10 in our DFT code (PAW, 480 eV, dipole correction) relaxed up to 6 Å on each side of the interface, and the same atoms of each slab alone, for up to three pairs of endings. The values are those of the pair with the highest work of separation less the cost of its two cuts, which is the potential's less what the bare slabs gain in DFT. Band edges are those of the unstrained bulk crystals in HSE06, plus any spin–orbit shift from r²SCAN in VASP, lined up by the atoms' potentials in each slab's middle, and followed to the interface along any field there.", "check_against_measurements": {"summary": "The barriers were compared with published measurements on 249 pairs, whatever face was measured and with a pair's two barriers related by its measured gap, and were 0.45 eV off for electrons and 0.53 for holes (root mean square), with the largest misses on wide gaps. Their differences between two substrates under one metal beat predicting none, though for electrons only narrowly without the gaps of over 5 eV, but those between two metals on one substrate didn't: they were 0.44 eV off against 0.38, though 70% of those measured at 0.2 eV or more had the right sign. The works were compared with those of 62 pairs, mostly from liquid drops on ceramics or glass and then raised by 28% (the median by which the solid metals' calculated surface energies exceed their liquids' measured surface tensions), and were 0.76 J/m² too high on average, most of all on nitrides, SiC and diamond, and their differences were worse than predicting none (1.04 against 0.54 J/m²). The dipole is unchecked. Where two metals' barriers were calculated to differ by 0.65 eV or more, the measured difference was typically a third of that, so a ranking of metals is the calculation's, and may not hold in real contacts. The 25 electron barriers that were calculated at 0.6 eV or less, with 1.5 eV or more for holes, were 0.5 eV too low on average. About a fifth of the library was added after this comparison: most of its magnets, ordered alloys and semimetals, every crystal of over 24 atoms, and those with Pr, Nd or a noble gas. Eleven electron barriers with those metals, seven of them Cr's, were then 0.77 eV off, or 0.43 without Cr on BN, which was 2.2 eV too low. Three more were stopped unfinished.", "properties": {"electron barrier": {"bar": "missed, with an error in a change of substrate of 0.63 eV, against a bar of 0.40 and 1.31 for predicting no change", "least_change_taken_as_resolved": "0.65 eV"}, "hole barrier": {"bar": "missed, with an error in a change of substrate of 0.80 eV, against a bar of 0.40 and 1.71 for predicting no change", "least_change_taken_as_resolved": "0.8 eV"}}, "failed": {"a barrier's change between two metals on one substrate": "an error of 0.44 eV, against a bar of 0.40 and 0.38 for predicting no change", "work of separation": "an error in a change of 1.04 J/m², against a bar of 0.45 and 0.54 for predicting no change"}}, "known_limit": "Against measurements of liquid metals on crystals with a gap, this method's works of separation did worse than predicting no change. They are those of ideal, clean faces, and can be many times the measured ones, above all on diamond, SiC and nitrides. Where our DFT code holds a lanthanide's 4f shell in the core, it uses pslibrary's PAW files with an added f projector. That projector was set by agreement with VASP, so a repeat in VASP isn't wholly independent.", "warnings": ["The 4f electrons of Gd are held in the core, as for a trivalent atom, by pslibrary's PAW files with an added f projector that was set by agreement with VASP.", "Nothing tests how far the two crystals would react in time, or whether this interface could be grown. Other faces, endings or oxygen contents can give very different values."], "caution": "Some of these results are doubtful; see the notes after them.", "substrate": {"formula": "GdScO3", "space_group": "Pnma", "lattice_lengths_A": [5.74, 7.91, 5.451], "face": "(110)", "cells_in_the_ending": 1, "outer_planes_before_relaxing": "O₂, GdO at 0.7 Å, Sc₂ at 1.4 Å, GdO at 2.1 Å (the cut goes through a plane of GdO₃, and leaves it partly filled, with O₂)", "on_the_relaxed_bare_face": "each element's outermost atom lies at a depth of 0.0 Å for O, 0.5 Å for Gd and 1.2 Å for Sc", "hse06_gap_eV": 6.28, "r2scan_rvv10_gap_without_spin_orbit_coupling_eV": 5.03, "spin_orbit_coupling_included": true, "bare_ionisation_energy_eV": 7.43, "bare_electron_affinity_eV": 1.15}, "film": {"formula": "Ta2N", "space_group": "P-31m", "lattice_lengths_A": [5.279, 5.279, 4.923], "face": "(10-10)", "cells_in_the_ending": 1, "outer_planes_before_relaxing": "Ta₂N, Ta₂N at 1.5 Å", "on_the_relaxed_bare_face": "each element's outermost atom lies at a depth of 0.0 Å for N and 0.1 Å for Ta", "note": "The lattice lengths are the unstrained crystal's, and the bare levels the strained film's.", "bare_work_function_eV": 4.22}, "fit": "2 cells of Ta₂N(10-10) on 1 of GdScO₃(110), with [1-210] along [001], in 53.3 Å² and 134 atoms; the film is strained by +3.3% and −0.8% in the plane and −0.7% along its normal", "values": {"electron_barrier_eV": 1.69, "hole_barrier_eV": 4.59, "work_of_separation_J_per_m2": 2.64, "shortest_distance_across_A": 1.96, "interface_dipole_eV": 1.38}, "standard_errors": {"work_of_separation_J_per_m2": 0.15, "electron_barrier_eV": 0.14, "hole_barrier_eV": 0.14, "interface_dipole_eV": 0.71, "shortest_distance_across_A": 0.01}, "definitions": {"electron_barrier_eV": "The substrate's conduction edge less the Fermi level.", "hole_barrier_eV": "The Fermi level less the substrate's valence edge.", "work_of_separation_J_per_m2": "The energy to part the interface into two relaxed slabs, with the film still strained.", "shortest_distance_across_A": "The shortest distance between an atom of the substrate and one of the film.", "interface_dipole_eV": "How far joining raises the film's levels against the substrate's, from where a common vacuum level puts them.", "standard_errors": "Rough allowances for tied endings, a field in a slab, charge in r²SCAN's bands or a semimetal's gap on the k-mesh. They aren't statistical, and leave out the method's own error."}, "search": ["the learned potential PET-MAD, with D3's dispersion, relaxed 32 placings of 2 pairs of endings, and has a work of separation of 2.86 J/m² for this one", "GdScO₃ ends, before relaxing and in one cell of its face, in O₂, GdO at 0.7 Å, Sc₂ at 1.4 Å, GdO at 2.1 Å (the cut goes through a plane of GdO₃, and leaves it partly filled, with O₂)", "Ta₂N ends, before relaxing and in one cell of its face, in Ta₂N, Ta₂N at 1.5 Å", "the potential has no spin, and was given Y in place of Gd"], "other_endings": ["in the same DFT with GdScO₃ ending in Gd, O₂ at 0.4 Å, O at 0.9 Å, Sc₂ at 1.5 Å (the cut goes through a plane of GdO₄, and leaves it partly filled, with O₂), which ranks 0.20 J/m² behind: electron barrier 1.98 eV, hole barrier 4.31 eV, dipole +2.80 eV and work of separation 2.35 J/m², with a bare ionisation energy of 5.73 eV for GdScO₃ and Ta–O nearest across (its joined cell's furthest atom, of O, moved 2.14 Å; less sure, for a rearranged joined cell)", "another pair of endings ties with the first, in this ranking or in the potential's alone, so its values could have come first"], "bonding": "shortest distance across 1.96 Å (Ta–O, the film's atom first); contacts within 1.17 times their covalent radii and 0.7 Å of both atoms' shortest: Ta–O 7.5 per nm² at 1.96–2.18 Å, N–Sc 1.9 per nm² at 2.21 Å, N–Gd 1.9 per nm² at 2.35 Å", "structure": {"cell_A": [[5.451, 0.0, 0.0], [0.0, 9.773, 0.0], [0.0, 0.0, 46.08]], "symbols": "O O Gd O Sc Sc O Gd O O O O Gd O Sc Sc O Gd O O O O Gd O Sc Sc O Gd O O O O Gd O Sc Sc O Gd O O O O Gd O Sc Sc O Gd O O O O Gd O Sc Sc O Gd O O O O Gd O Sc Sc O Gd O O O O Gd O Sc Sc O Gd O O Ta Ta N Ta Ta N Ta Ta N Ta Ta N Ta Ta N Ta Ta N Ta Ta N Ta Ta N Ta Ta N Ta Ta N Ta Ta N Ta Ta N Ta Ta N Ta Ta N Ta Ta N Ta Ta N Ta Ta N Ta Ta N", "substrate_atoms": 80, "positions_from_the_learned_potential_A": [[0.71, 5.68, 7.05], [3.46, 7.31, 7.58], [2.66, 5.28, 7.61], [3.91, 3.26, 7.76], [2.58, 2.1, 8.59], [5.28, 6.84, 8.3], [1.36, 0.52, 8.8], [2.69, 8.53, 9.27], [1.79, 3.82, 9.26], [4.29, 5.5, 9.52], [1.56, 6.65, 9.63], [4.81, 8.36, 9.79], [5.11, 3.49, 9.68], [3.84, 1.46, 10.0], [0.12, 0.34, 10.54], [2.61, 5.22, 10.72], [1.7, 9.03, 11.28], [0.07, 7.07, 11.53], [0.76, 2.15, 11.43], [3.74, 3.74, 11.72], [1.03, 5.05, 11.96], [3.4, 6.63, 12.06], [2.86, 1.69, 12.1], [4.42, 9.54, 12.35], [2.73, 8.43, 12.94], [0.0, 3.54, 12.94], [1.04, 7.36, 13.54], [2.63, 5.35, 13.81], [2.05, 0.43, 13.86], [4.41, 2.1, 14.06], [1.68, 3.3, 14.14], [4.77, 4.97, 14.34], [5.35, 0.05, 14.39], [3.77, 7.81, 14.66], [0.0, 6.74, 15.26], [2.73, 1.86, 15.26], [1.68, 5.67, 15.86], [0.1, 3.67, 16.14], [0.68, 8.52, 16.18], [3.77, 0.41, 16.39], [1.04, 1.62, 16.47], [3.41, 3.28, 16.67], [2.83, 8.13, 16.72], [4.41, 6.13, 16.99], [2.73, 5.06, 17.59], [0.0, 0.17, 17.59], [1.04, 3.99, 18.19], [2.63, 1.98, 18.46], [2.05, 6.83, 18.51], [4.41, 8.5, 18.71], [1.68, 9.7, 18.79], [4.77, 1.6, 18.99], [5.35, 6.45, 19.04], [3.77, 4.44, 19.31], [0.0, 3.37, 19.91], [2.73, 8.26, 19.91], [1.69, 2.24, 20.52], [0.08, 0.34, 20.8], [0.68, 5.17, 20.78], [3.76, 6.83, 21.03], [1.07, 8.1, 21.18], [3.44, 9.65, 21.5], [2.81, 4.82, 21.27], [4.49, 2.59, 21.59], [2.74, 1.7, 22.16], [0.0, 6.6, 22.15], [1.0, 0.84, 23.01], [2.67, 8.2, 23.14], [2.2, 3.47, 22.96], [4.45, 5.05, 23.16], [1.69, 6.24, 23.27], [4.83, 8.12, 23.61], [0.09, 3.1, 23.51], [4.11, 1.69, 24.68], [5.41, 0.04, 24.62], [2.82, 4.85, 24.4], [1.59, 8.62, 25.06], [0.28, 6.56, 25.23], [0.96, 4.33, 25.13], [3.49, 6.57, 25.25], [1.57, 4.32, 38.89], [3.51, 6.33, 38.89], [5.26, 5.32, 39.03], [0.75, 6.59, 37.55], [4.33, 4.07, 37.54], [2.54, 2.88, 37.61], [3.43, 6.56, 36.01], [1.64, 4.09, 36.01], [5.26, 5.33, 36.04], [4.36, 4.1, 34.5], [0.71, 6.55, 34.51], [2.54, 5.33, 34.5], [3.46, 6.57, 32.99], [1.62, 4.08, 33.0], [5.27, 2.89, 32.99], [0.72, 6.54, 31.5], [4.35, 4.09, 31.48], [2.54, 5.31, 31.5], [1.63, 4.07, 30.0], [3.45, 6.62, 30.08], [5.24, 5.32, 29.98], [0.66, 6.65, 28.51], [4.31, 4.01, 28.47], [2.55, 2.82, 28.34], [3.29, 6.33, 27.18], [1.47, 4.19, 27.06], [5.17, 5.38, 27.15], [1.57, 9.21, 38.89], [3.51, 1.45, 38.89], [5.26, 0.44, 39.03], [0.75, 1.7, 37.55], [4.33, 8.95, 37.54], [2.54, 7.77, 37.61], [3.43, 1.67, 36.01], [1.64, 8.98, 36.01], [5.26, 0.44, 36.04], [4.36, 8.99, 34.5], [0.71, 1.66, 34.51], [2.54, 0.44, 34.5], [3.46, 1.69, 32.99], [1.62, 8.97, 33.0], [5.27, 7.77, 32.99], [0.71, 1.69, 31.44], [4.37, 8.99, 31.47], [2.54, 0.46, 31.49], [1.62, 9.0, 30.01], [3.44, 1.63, 29.91], [5.27, 0.45, 29.91], [0.76, 1.67, 28.35], [4.41, 8.96, 28.36], [2.54, 7.82, 28.48], [3.63, 1.59, 26.78], [1.73, 9.13, 27.01], [5.35, 0.4, 26.81]], "relaxed_positions_A": [[0.71, 5.68, 7.05], [3.46, 7.31, 7.58], [2.66, 5.28, 7.61], [3.91, 3.26, 7.76], [2.58, 2.1, 8.59], [5.28, 6.84, 8.3], [1.36, 0.52, 8.8], [2.69, 8.53, 9.27], [1.79, 3.82, 9.26], [4.29, 5.5, 9.52], [1.56, 6.65, 9.63], [4.81, 8.36, 9.79], [5.11, 3.49, 9.68], [3.84, 1.46, 10.0], [0.12, 0.34, 10.54], [2.61, 5.22, 10.72], [1.7, 9.03, 11.28], [0.07, 7.07, 11.53], [0.76, 2.15, 11.43], [3.74, 3.74, 11.72], [1.03, 5.05, 11.96], [3.4, 6.63, 12.06], [2.86, 1.69, 12.1], [4.42, 9.54, 12.35], [2.73, 8.43, 12.94], [0.0, 3.54, 12.94], [1.04, 7.36, 13.54], [2.63, 5.35, 13.81], [2.05, 0.43, 13.86], [4.41, 2.1, 14.06], [1.68, 3.3, 14.14], [4.77, 4.97, 14.34], [5.35, 0.05, 14.39], [3.77, 7.81, 14.66], [0.0, 6.74, 15.26], [2.73, 1.86, 15.26], [1.68, 5.67, 15.86], [0.1, 3.67, 16.14], [0.68, 8.52, 16.18], [3.77, 0.41, 16.39], [1.04, 1.62, 16.47], [3.41, 3.28, 16.67], [2.83, 8.13, 16.72], [4.41, 6.13, 16.99], [2.73, 5.06, 17.59], [0.0, 0.17, 17.59], [1.04, 3.99, 18.19], [2.63, 1.98, 18.46], [2.05, 6.83, 18.51], [4.41, 8.5, 18.71], [1.68, 9.7, 18.79], [4.77, 1.6, 18.99], [5.35, 6.45, 19.04], [3.77, 4.44, 19.31], [0.0, 3.37, 19.91], [2.73, 8.26, 19.91], [1.7, 2.27, 20.53], [0.09, 0.34, 20.85], [0.66, 5.14, 20.79], [3.78, 6.84, 20.99], [1.05, 8.04, 21.1], [3.4, 9.65, 21.46], [2.81, 4.8, 21.33], [4.48, 2.6, 21.59], [2.74, 1.68, 22.22], [-0.0, 6.58, 22.17], [1.0, 0.83, 23.0], [2.67, 8.2, 23.2], [2.2, 3.43, 23.02], [4.43, 5.05, 23.16], [1.72, 6.21, 23.21], [4.86, 8.14, 23.58], [0.08, 3.08, 23.59], [4.03, 1.6, 24.62], [5.39, 0.06, 24.68], [2.83, 4.79, 24.46], [1.57, 8.68, 25.11], [0.28, 6.64, 25.25], [0.92, 4.48, 25.12], [3.41, 6.58, 25.23], [1.53, 4.33, 38.88], [3.46, 6.34, 38.89], [5.22, 5.33, 39.03], [0.7, 6.59, 37.54], [4.28, 4.07, 37.54], [2.5, 2.89, 37.61], [3.38, 6.57, 36.01], [1.6, 4.1, 36.01], [5.22, 5.33, 36.03], [4.32, 4.11, 34.5], [0.67, 6.56, 34.5], [2.49, 5.33, 34.49], [3.41, 6.58, 32.99], [1.57, 4.09, 32.99], [5.22, 2.89, 32.99], [0.66, 6.54, 31.51], [4.31, 4.09, 31.48], [2.49, 5.31, 31.5], [1.59, 4.08, 29.96], [3.39, 6.61, 30.05], [5.19, 5.32, 29.98], [0.62, 6.64, 28.5], [4.27, 4.05, 28.43], [2.51, 2.83, 28.35], [3.27, 6.4, 27.18], [1.46, 4.15, 27.04], [5.14, 5.39, 27.15], [1.53, 9.21, 38.88], [3.46, 1.45, 38.89], [5.22, 0.44, 39.03], [0.7, 1.71, 37.54], [4.28, 8.96, 37.54], [2.5, 7.78, 37.61], [3.38, 1.68, 36.01], [1.6, 8.99, 36.01], [5.22, 0.45, 36.03], [4.32, 9.0, 34.5], [0.67, 1.67, 34.5], [2.49, 0.45, 34.49], [3.41, 1.69, 32.99], [1.57, 8.98, 32.99], [5.22, 7.78, 32.99], [0.67, 1.71, 31.44], [4.33, 9.0, 31.47], [2.49, 0.48, 31.49], [1.59, 9.01, 30.0], [3.38, 1.65, 29.88], [5.22, 0.46, 29.92], [0.7, 1.68, 28.31], [4.35, 8.97, 28.35], [2.49, 7.81, 28.51], [3.52, 1.67, 26.74], [1.69, 9.12, 27.06], [5.26, 0.41, 26.86]], "largest_force_eV_per_A": 0.048}, "notes_on_the_results": {"warnings": ["GdScO₃'s bare levels, and so the dipole, are those of its partly filled plane, and may be far from a real surface's. So may the line-up, where the crystals hardly bond.", "The crystals have begun to react or mix, and the values include that. These atoms have lost at least half of their shortest bonds to their own crystal, and are bonded to the other: 1 O of GdScO₃ (from Sc to Ta)."]}, "run_times": ["structure search with the learned potential PET-MAD and D3 (134 atoms): 428 s on 16 vCPUs (AMD EPYC).", "r²SCAN+rVV10 potentials and edges of a bulk crystal in our DFT code (20 atoms): 10 s on 16 vCPUs (AMD EPYC).", "HSE06 band edges of a bulk crystal in our DFT code (20 atoms): 62 s on 60 vCPUs (AMD EPYC).", "r²SCAN+rVV10 relaxation of a slab in our DFT code, 4 runs (80 to 134 atoms): 188 to 4,225 s each on 16 vCPUs (AMD EPYC, Intel Xeon).", "r²SCAN+rVV10 single point of a slab in our DFT code, 4 runs (80 to 134 atoms): 218 to 3,541 s each on 16 vCPUs (AMD EPYC).", "r²SCAN+rVV10 relaxation of a slab in our DFT code (54 atoms): 126 s on 16 vCPUs (AMD EPYC).", "r²SCAN+rVV10 single point of a slab in our DFT code (54 atoms): 58 s on 16 vCPUs (AMD EPYC)."]}